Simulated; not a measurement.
{"subject": "Segregation of Cl to the Σ5 (001) twist boundary of Cu (fcc)", "series": ["Guests at the Σ5 (001) twist boundary of Cu (fcc), in which the guest changes", "Cl at the grain boundaries of Cu (fcc), in which the boundary changes", "Cl at the Σ5 (001) twist boundary of fcc metals, in which the host changes"], "method": "Plane-wave PAW r²SCAN, at a cutoff of 450 eV, with no spin–orbit coupling, zero-point energy or entropy. The periodic cell has 150 sites and one guest for every 0.64 nm² of the boundary, 8.0 Å from its images. Its size is fixed, and its second boundary, whose atoms are held, is 14.6 Å away. The learned potential PET-MAD proposed forms at the boundary from 88 starts. r²SCAN relaxed 11 of those forms, mostly the likeliest to be lowest. The perfect crystal, in a cell of 108 sites, was searched likewise. The starts had the guest both on sites and in holes, and an atom that it replaces goes to the perfect crystal. The boundary has more symmetry than the whole cell, so some of the forms that were relaxed may be near copies. Only the lowest of any that match is listed. A guest beside a vacancy wasn't tried, and a large one may lie lower there. Relaxations ran to 0.015 eV/Å, looser than the program's default, on 6 k-points with a Gaussian smearing of 0.25 eV. Each energy is a single point on 33 k-points, at a smearing of 0.15 eV, with a search for lower electronic states, extrapolated to no smearing. In those the program solves a few k-points and interpolates to the rest, which isn't its default, and the search's trials take a coarser mesh. The other cells' meshes are about as dense. The other methods are such single points on r²SCAN's lowest structures, scaled to their own volume of Cu: PBEsol (390 eV, lengths × 0.9964) and RPBE (390 eV, lengths × 1.0269). Neighbours are an element's atoms up to 1.25 times as far as its nearest. A segregation energy is a form's energy less that of the guest's lowest form in the perfect crystal, so a negative one means that the boundary binds it. Whether the guest would dissolve or precipitate isn't tested.", "known_errors": "In our tests on 14 cases in metals, twice the area moved the lowest segregation energy by 0.04 eV on average (6% of the mean size, and at most 0.20 eV), and the change in the work of separation by 0.05 eV on average (5% of the mean size, and at most 0.39 eV). Harder searches on other potentials found a form over 0.05 eV lower, in the bulk or at the boundary, in none of 40 random cases, and on the faces in 1 of 40.", "lab_check": "This sort missed its lab check, of segregation energies in metals. Differences between guests' enthalpies in one metal were off by 0.43 eV, or 139% of their measured size. The median of three of our higher-energy boundaries stood for a polycrystal. Ours is the lowest site's energy at 0 K, while a measurement is made hot, and averages over many sites.", "clean_boundary": {"method": "r²SCAN", "crystal": "fcc", "sigma": 5, "disorientation_deg": 36.87, "energy_J_m2": 0.824, "excess_volume_A": 0.3, "work_of_separation_J_m2": 2.66, "roomiest_hole_radius_A": 1.87, "roomiest_hole_radius_in_the_bulk_A": 1.79, "repeat_in_coincidence_cells": 1, "found_by": "A search of 11,328 trials on interatomic potentials, ranked by the learned PET-MAD, varied the grains' slide, the boundary's number of atoms and its repeat, at the crystal's composition. r²SCAN relaxed the lowest candidates, and this is the lowest of those that ended soundly, or the simplest that ties with it. Another form lies within 3% of its energy."}, "in_the_perfect_crystal": [{"form": "in place of Cu", "r²SCAN": {"site_without_the_guest": {"neighbours": "12 Cu at a mean 2.53 Å", "Voronoi_volume_A3": 11.4}, "guest_to_neighbours_A": {"Cu": [2.61, 2.61, 2.61, 2.61, 2.61, 2.61, 2.61, 2.61, 2.61, 2.61, 2.61, 2.62]}, "guest_Voronoi_volume_A3": 12.6, "largest_move_of_the_host_A": 0.09, "guest_Bader_charge_e": -0.61}}], "at_the_boundary": [{"form": "in place of Cu, 1.1 Å from the plane", "r²SCAN": {"site_without_the_guest": {"neighbours": "10 Cu at a mean 2.50 Å", "Voronoi_volume_A3": 12.2}, "guest_off_that_site_A": 0.35, "guest_to_neighbours_A": {"Cu": [2.3, 2.45, 2.51, 2.52, 2.66, 2.67, 2.7, 2.85]}, "guest_Voronoi_volume_A3": 13.9, "largest_move_of_the_host_A": 0.28, "guest_Bader_charge_e": -0.61, "segregation_energy_eV": -0.9}}, {"form": "in place of Cu, 0.9 Å from the plane (the roomiest site)", "r²SCAN": {"site_without_the_guest": {"neighbours": "12 Cu at a mean 2.62 Å", "Voronoi_volume_A3": 13.0}, "guest_off_that_site_A": 0.34, "guest_to_neighbours_A": {"Cu": [2.46, 2.47, 2.52, 2.53, 2.69, 2.71, 2.76, 2.78, 2.95, 2.98, 2.99, 3.02]}, "guest_Voronoi_volume_A3": 14.4, "largest_move_of_the_host_A": 0.13, "guest_Bader_charge_e": -0.59, "segregation_energy_eV": -0.72}}, {"form": "in place of Cu, 2.9 Å from the plane (the tightest site)", "r²SCAN": {"site_without_the_guest": {"neighbours": "12 Cu at a mean 2.52 Å", "Voronoi_volume_A3": 11.3}, "guest_to_neighbours_A": {"Cu": [2.55, 2.56, 2.56, 2.57, 2.63, 2.64, 2.65, 2.65, 2.65, 2.66, 2.67, 2.67]}, "guest_Voronoi_volume_A3": 12.7, "largest_move_of_the_host_A": 0.18, "guest_Bader_charge_e": -0.6, "segregation_energy_eV": -0.01}}], "lowest_form": {"segregation_energy_eV": {"r²SCAN": -0.9, "PBEsol": -0.8, "RPBE": -0.76}, "agreement": "The methods agree on the sign. In r²SCAN, PBEsol and RPBE the boundary binds the guest. They span 0.14 eV, or 16% of the largest."}, "cohesion": {"method": "The cell is parted at the weakest cut that was found for the clean boundary (others may be as weak) by 13 Å of vacuum, with a dipole correction, and relaxed. The change in the work of separation is the guest's energy on the faces less that in its lowest form at the boundary (Rice and Wang's measure), so a positive one strengthens it and a negative one embrittles it. This is ideal brittle parting, with no plasticity, and it matters only as far as the guest gathers there. r²SCAN relaxed 3 of the potential's forms on the faces.", "lab_check": "This sort passed its lab check, of the sign of a guest's effect on cohesion in metals. Most of those measurements are loose, and the size of the change is unchecked.", "with_the_guest_in_its_lowest_form_on_or_just_under_either_face": {"form": "added, 1.7 Å beyond the outermost plane of a face", "r²SCAN": {"guest_to_neighbours_A": {"Cu": [2.46, 2.46, 2.46, 2.47]}, "largest_move_of_the_host_A": 0.11, "guest_Bader_charge_e": -0.58, "change_in_work_function_eV": 0.14, "segregation_energy_eV": -3.99}, "change_in_work_of_separation_eV_per_guest": {"r²SCAN": -3.09, "PBEsol": -2.96, "RPBE": -2.77}, "at_this_coverage": {"r²SCAN": {"J_m2": -0.77, "percent_of_the_clean_work": -29.1}}, "agreement": "The methods agree on the sign. In r²SCAN, PBEsol and RPBE it lowers the work of separation of the boundary. They span 0.32 eV, or 10% of the largest."}, "with_the_guest_left_where_that_cut_finds_it": {"form": "1.6 Å beyond the outermost plane of a face, with one Cu site left empty 2.5 Å away", "r²SCAN": {"site_without_the_guest": {"neighbours": "8 Cu at a mean 2.51 Å"}, "guest_off_that_site_A": 2.53, "guest_to_neighbours_A": {"Cu": [2.34, 2.36, 2.38]}, "largest_move_of_the_host_A": 0.12, "guest_Bader_charge_e": -0.58, "change_in_work_function_eV": 0.18, "segregation_energy_eV": -3.64}, "change_in_work_of_separation_eV_per_guest": {"r²SCAN": -2.74, "PBEsol": -2.55, "RPBE": -2.54}, "at_this_coverage": {"r²SCAN": {"J_m2": -0.69, "percent_of_the_clean_work": -25.8}}, "agreement": "The methods agree on the sign. In r²SCAN, PBEsol and RPBE it lowers the work of this parting, which isn't the easiest. They span 0.20 eV, or 7% of the largest."}}, "structure": {"about": "The lowest form at the boundary, relaxed in r²SCAN, in Å, from the guest outwards. The boundary is normal to z.", "cell": [[5.654, 5.654, 0.0], [-5.654, 5.654, 0.0], [-2.822, -0.526, 27.417]], "atoms": "Cl 0.00 0.00 0.00; Cu 0.98 -0.78 1.93; Cu -1.58 0.46 1.82; Cu -2.09 -1.36 -0.33; Cu -1.20 2.20 -0.16; Cu 0.73 1.57 -2.02; Cu -1.60 0.41 -2.09; Cu 2.50 0.97 -0.27; Cu -0.38 -1.93 -2.06; Cu 1.86 -0.76 -2.07; Cu 1.39 -2.59 -0.04; Cu 1.96 1.60 1.97; Cu -0.24 2.75 1.96; Cu -3.29 0.78 -0.22; Cu 1.30 3.25 -0.02; Cu -0.31 -2.95 1.92; Cu -0.98 -3.60 -0.26; Cu -2.59 -1.89 1.92; Cu 3.54 -1.22 -0.30; Cu 0.25 0.96 3.65; Cu 0.16 -0.18 -3.81; Cu -0.88 -1.26 3.65; Cu 3.13 -1.97 1.89; Cu -0.41 3.75 -2.00; Cu -2.72 2.65 -2.02; Cu -3.83 -0.79 -2.03; Cu -0.97 2.08 -3.81; Cu 2.97 2.65 -2.03; Cu 2.56 -0.15 3.65; Cu 4.18 0.39 1.69; Cu -3.78 1.59 1.94; Cu -2.10 -1.33 -3.82; Cu 2.41 0.95 -3.82; Cu 4.11 0.39 -2.09; Cu 1.39 -2.41 3.71; Cu 0.73 -4.14 -2.01; Cu -1.98 2.10 3.69; Cu 1.29 -2.44 -3.84; Cu -3.14 -0.14 3.68; Cu -3.25 0.95 -3.83; Cu 1.39 3.26 3.73; Cu 1.29 3.21 -3.84; Cu -4.76 -0.70 1.89; Cu -0.97 -3.58 -3.84; Cu 3.56 -1.33 -3.84; Cu -1.98 -3.55 3.68; Cu 0.09 5.49 -0.27; Cu 0.81 -0.71 5.46; Cu -1.44 0.41 5.47; Cu -0.87 4.40 3.66; Cu -1.53 0.38 -5.61; Cu 0.73 1.51 -5.62; Cu -0.40 -1.88 -5.62; Cu 0.22 -4.69 3.67; Cu 1.86 -0.75 -5.61; Cu 1.95 1.54 5.46; Cu -0.32 2.67 5.46; Cu -0.32 -2.97 5.46; Cu -2.57 -1.84 5.46; Cu 3.09 -1.84 5.46; Cu 0.16 5.46 -3.82; Cu -3.71 1.54 5.45; Cu -0.40 3.77 -5.62; Cu -3.79 -0.75 -5.61; Cu 3.00 2.64 -5.61; Cu 4.21 0.42 5.48; Cu 4.12 0.38 -5.61; Cu 0.73 -4.14 -5.62; Cu 3.00 -3.01 -5.62; Cu 0.24 0.98 7.24; Cu -4.84 -0.71 5.47; Cu 0.18 -0.18 -7.39; Cu -0.89 -1.28 7.25; Cu 2.50 -0.15 7.24; Cu 1.37 -2.41 7.23; Cu -0.95 2.08 -7.41; Cu -2.08 -1.31 -7.40; Cu -2.02 2.11 7.24; Cu 2.44 0.95 -7.40; Cu -3.15 -0.15 7.24; Cu 1.31 -2.44 -7.40; Cu 1.37 3.24 7.24; Cu -3.21 0.94 -7.40; Cu 1.31 3.21 -7.40; Cu -0.95 -3.58 -7.41; Cu -2.02 -3.54 7.25; Cu 3.57 -1.32 -7.40; Cu -0.89 4.37 7.26; Cu 0.24 -4.67 7.25; Cu 0.81 -0.72 9.03; Cu -1.46 0.42 9.02; Cu -1.51 0.38 -9.19; Cu 0.76 1.51 -9.18; Cu 1.93 1.54 9.01; Cu -0.38 -1.87 -9.18; Cu 1.89 -0.75 -9.17; Cu -0.33 2.66 9.02; Cu 5.83 -0.18 -7.39; Cu -0.33 -2.99 9.02; Cu -2.60 -1.85 9.02; Cu -3.73 1.54 9.01; Cu -0.37 3.78 -9.19; Cu -3.77 -0.75 -9.18; Cu 3.01 2.64 -9.19; Cu 4.15 0.38 -9.19; Cu 0.76 -4.14 -9.18; Cu 3.01 -3.01 -9.19; Cu -2.60 3.80 9.02; Cu -4.85 -0.72 9.03; Cu -1.46 -5.23 9.03; Cu 0.25 0.98 10.82; Cu -0.91 -1.29 10.76; Cu 0.23 -0.19 -10.98; Cu 2.47 -0.13 10.82; Cu -0.93 2.08 -10.92; Cu 1.36 -2.44 10.82; Cu -2.06 2.10 10.82; Cu -2.09 -1.30 -10.98; Cu -3.18 -0.13 10.82; Cu 2.45 0.92 -10.98; Cu 1.34 -2.42 -10.98; Cu -3.20 0.93 -10.98; Cu 1.34 3.24 -10.98; Cu -2.06 -3.56 10.81; Cu 3.57 -1.30 -10.98; Cu -0.91 4.37 10.75; Cu -4.29 -2.44 10.82; Cu 4.73 2.08 -10.92; Cu -5.40 0.98 10.82; Cu 5.88 -0.19 -10.98; Cu 0.76 -0.79 12.55; Cu -1.42 0.39 12.54; Cu -1.42 0.41 -12.72; Cu -0.42 2.69 12.55; Cu 0.76 1.59 -12.72; Cu -0.42 -1.90 -12.71; Cu -0.42 -2.96 12.55; Cu -2.59 -1.79 12.54; Cu 1.91 1.54 12.77; Cu 1.91 -0.75 -12.94; Cu -0.42 3.76 -12.71; Cu 3.06 2.58 -12.71; Cu 0.76 -4.07 -12.72; Cu -2.59 3.87 12.54; Cu -3.74 1.54 12.77; Cu 4.24 0.41 -12.72; Cu 3.06 -3.07 -12.71; Cu -4.89 -0.79 12.55; Cu -1.42 -5.27 12.54; Cu 1.91 4.90 -12.94"}, "run_times": ["relaxations with the learned potential PET-MAD, which propose the guest's sites, 3 runs (108 to 150 atoms): 149 to 443 s each on 16 vCPUs (AMD EPYC, Intel Xeon).", "r²SCAN relaxation, 4 runs (108 to 109 atoms): 95 to 320 s each on 8 vCPUs (AMD EPYC).", "r²SCAN single point, with a search for lower electronic states, in the DFT code, 11 runs (108 to 150 atoms): 354 to 2,950 s each on 16 vCPUs (AMD EPYC, Intel Xeon).", "r²SCAN single point, with a search for lower electronic states, in the DFT code (108 atoms): 31 s on one H200.", "PBEsol stresses of the perfect crystal, for its lattice, in the DFT code (1 atoms): 4 s on 16 vCPUs (AMD EPYC).", "PBEsol single point, with a search for lower electronic states, in the DFT code, 2 runs (108 atoms): 428 to 451 s each on 8 vCPUs (AMD EPYC).", "RPBE stresses of the perfect crystal, for its lattice, in the DFT code (1 atoms): 5 s on 16 vCPUs (AMD EPYC).", "RPBE single point, with a search for lower electronic states, in the DFT code, 2 runs (108 atoms): 426 to 662 s each on 8 vCPUs (AMD EPYC).", "r²SCAN relaxation (150 atoms): 11 s on one H200.", "r²SCAN relaxation, 14 runs (150 to 151 atoms): 177 to 564 s each on 16 vCPUs (AMD EPYC, AMD EPYC 9755, Intel Xeon).", "PBEsol single point, with a search for lower electronic states, in the DFT code, 3 runs (150 to 151 atoms): 27 to 44 s each on one H100.", "PBEsol single point, with a search for lower electronic states, in the DFT code, 2 runs (150 atoms): 945 to 2,966 s each on 16 vCPUs (Intel Xeon).", "RPBE single point, with a search for lower electronic states, in the DFT code, 3 runs (150 to 151 atoms): 27 to 46 s each on one H100.", "RPBE single point, with a search for lower electronic states, in the DFT code, 2 runs (150 atoms): 670 to 1,193 s each on 16 vCPUs (Intel Xeon).", "r²SCAN relaxation, 4 runs (150 to 151 atoms): 12 to 20 s each on one H100.", "r²SCAN single point, with a search for lower electronic states, in the DFT code, 2 runs (150 to 151 atoms): 65 to 69 s each on one H100."]}